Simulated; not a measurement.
{"reaction": "MoI4 + Al(C2H5)3 → Mo(C2H5)I3 + Al(C2H5)2I", "what": "Exchange of ligands in the gas: I on Mo changes places with C2H5 on the Al of Al(C2H5)3.", "about": "One reaction of two uncharged molecules in the gas. The first is a precursor for atomic layer or chemical vapour deposition, a fragment of one or the product of its earlier exchanges, and the other a co-reactant, etchant, by-product or radical that it may meet. Such reactions run where doses overlap, and are only analogues of those on a surface. The reaction was listed by rule, so the same pair may react faster in another way, and its molecules may never have been made. Each is taken as a monomer, though some, such as BH3 and many of Al's, dimerise. Formulas show which atoms are joined, and no multiple bonds.", "method": {"program": "PySCF 2.15.1, in Gaussian basis sets with density fitting. Elements beyond Kr have scalar-relativistic core potentials, and lighter ones no relativity.", "search": "The learned potential OrbMol-v2 searched each molecule's shapes, conformers and spins. It sought the path from random guesses with the bonds half made, and by drawing the free molecules together, and followed each saddle down on both sides. Isomers of one complex are taken to interconvert freely.", "structures": "The lowest few forms of each molecule and the lowest path's saddles were relaxed in ωB97X-D3(BJ), in def2-TZVP with def2-SVP on C and H. So were that path's intermediates, and the reactants' complex and the deepest one where the potential binds them by over 34 kJ/mol, in one whole spin. That functional also gave the harmonic vibrations (by finite differences), the dipoles, the Mayer bond orders and the Hirshfeld charges, whose free atoms are spherical, spin-restricted Hartree–Fock ones.", "energies": "Single points on those structures in def2-TZVPD, with no counterpoise correction. ωB97M-V is the main method, and each molecule has the spin that is lowest in it. Open shells are unrestricted, and so is a singlet saddle, pair's complex or molecule with a partly filled d shell, where ωB97X-D3(BJ) finds that lower. Those states were tested for stability only in that functional, from which the others start. The d⁰ molecules of Cr, Ru and Os were tested too, unless a doubt says otherwise, but are taken as open shells only where all four functionals prefer that by 8 kJ/mol or more, since exact exchange favours it. Other singlet molecules are restricted and untested. r²SCAN has no exact exchange, and usually puts barriers too low. Spin–orbit coupling is left out, but for the levels of free O, OH and halogen atoms, which are from separate first-order PBE0 runs in our DFT code.", "CCSD(T)": "On restricted Hartree–Fock orbitals with a frozen core, in def2-TZVPP, plus MP2's change on going to def2-QZVPP. It isn't extrapolated to a complete basis. Transition metals' outer s and p shells, and the d shells of Ga to Br and In to I, are correlated in these valence bases with no counterpoise correction, which overbinds their saddles and complexes (by up to 26 kJ/mol, or 39%, in a few tests in MP2).", "thermal_terms": "Ideal gases at 1 bar, of rigid rotors with unscaled harmonic vibrations, each in one conformer. The entropy of modes under about 100 cm⁻¹ is damped by Grimme's formula. All the methods share these terms."}, "known_errors": ["Against measurements on small molecules, ωB97M-V missed three of our five marks. Its reaction enthalpies are off by 7 kJ/mol on average (8%) in 27 cases with no transition metal, which passed, and by 20 (24%) in 14 with one, which missed. Its 16 rates of abstraction are off threefold on average, which passed. Its 12 other rates are off twentyfold, and their changes between like cases by 106%, which missed. The worst are its only two of transition metals: Ti(NMe2)4 with NH3 is ten million times too slow, for no known reason, and Fe(CO)4 with H2, which changes spin, 20,000 times too fast. Its 20 activation energies are off by 7 kJ/mol (42%), which missed. In that order CCSD(T), which lacks that Ti case, is off by 6%, 16%, elevenfold, eightfold and 21%. Four more cases have no calculated rate. Nearly all the rates are of silanes and germanes, and none is of Mo, W, Ru, Rh or Ir, nor of an exchange between centres, a silylation, an addition to an oxo or a transfer of O.", "In 47 random cases with a rate, most of them small, a separate search from other random starts gave one over ten times higher in 1 (2%), by 300,000 times, and over ten times lower in 2.", "DFT refines only the potential's lowest saddle for a stage, unless that fails. "], "molecules": {"MoI4": {"spin": "triplet", "other_spins_over_it_kJ_mol": {"singlet, as one determinant that mixes spins (⟨S²⟩ is 1.01 in ωB97M-V), so the pure spin's gap can be twice this": {"ωB97M-V": 33.4, "PW6B95-D3(BJ)": 30.6, "PBE0-D3(BJ)": 33.5, "r²SCAN-D4": 39.8}}, "reacting_bonds": ["Mo–I 2.53 Å, order 1.28"], "charges_e": ["Mo +0.34"], "dipole_D": 0.0, "symmetry_number": 12}, "Al(C2H5)3": {"spin": "singlet", "reacting_bonds": ["Al–C 1.96 Å, order 1.03"], "charges_e": ["Al +0.57"], "dipole_D": 0.0, "symmetry_number": 3}, "Mo(C2H5)I3": {"spin": "triplet", "other_spins_over_it_kJ_mol": {"singlet, as one determinant that mixes spins (⟨S²⟩ is 0.96 in ωB97M-V), so the pure spin's gap can be twice this": {"ωB97M-V": 33.5, "PW6B95-D3(BJ)": 30.8, "PBE0-D3(BJ)": 34.4, "r²SCAN-D4": 41.6}}, "reacting_bonds": ["Mo–C 2.04 Å, order 1.08"], "charges_e": ["Mo +0.42"], "dipole_D": 3.48, "symmetry_number": 1}, "Al(C2H5)2I": {"spin": "singlet", "reacting_bonds": ["Al–I 2.47 Å, order 1.15"], "charges_e": ["Al +0.51"], "dipole_D": 2.23, "symmetry_number": 2}}, "reaction_enthalpy_at_298_K_kJ_mol": {"ωB97M-V": -57.8, "PW6B95-D3(BJ)": -45.2, "PBE0-D3(BJ)": -49.8, "r²SCAN-D4": -43.6, "CCSD(T)": -49.4, "range": "14.2 kJ/mol, 29% of their mean size", "signs": "agree"}, "of_which_zero_point_kJ_mol": 1.5, "reaction_entropy_at_298_K_J_mol_K": 14.8, "ωB97M-V_reaction_free_energy_at_1_bar_kJ_mol": {"100 °C": -64.0, "200 °C": -66.6, "300 °C": -69.3, "400 °C": -72.2}, "paths": [{"whole_spin": "triplet", "tries": 280, "path": "The lowest found, which DFT didn't confirm whole, so it has no rate. A lower one may exist.", "stages": [{"no_saddle_in_DFT": "The potential has one between the reactants' complex and the products' complex. Its run crashed, or ran out of time or memory."}], "lowest_complexes_found": [{"what": "the products' complex", "enthalpy_over_the_free_reactants_at_298_K_kJ_mol": {"ωB97M-V": -153.1, "PW6B95-D3(BJ)": -147.2, "PBE0-D3(BJ)": -148.9, "r²SCAN-D4": -116.3, "range": "36.8 kJ/mol, 26% of their mean size", "signs": "agree"}, "entropy_at_298_K_J_mol_K": -186.7, "parting": ["Mo–I 2.79 Å, order 0.69", "Al–C 4.89 Å, order 0.00"], "forming": ["Mo–C 2.07 Å, order 1.06", "Al–I 2.61 Å, order 0.64"], "other_bonds_between_the_two": ["Mo–C 2.48 Å, order 0.26", "Mo–H 2.09 Å, order 0.19", "I–Al 2.65 Å, order 0.59"], "charge_on_the_first_reactants_atoms_e": 0.0, "spin_on_them": 1.96}, {"what": "an intermediate with both the old and the new bonds, off the path that was found", "enthalpy_over_the_free_reactants_at_298_K_kJ_mol": {"ωB97M-V": -35.0, "PW6B95-D3(BJ)": -49.6, "PBE0-D3(BJ)": -41.3, "r²SCAN-D4": -17.8, "range": "31.8 kJ/mol, 89% of their mean size", "signs": "agree"}, "entropy_at_298_K_J_mol_K": -193.2, "parting": ["Mo–I 2.65 Å, order 0.99", "Al–C 2.05 Å, order 0.67"], "forming": ["Mo–C 2.47 Å, order 0.43", "Al–I 2.69 Å, order 0.39"], "charge_on_the_first_reactants_atoms_e": 0.15, "spin_on_them": 1.89}]}], "run_times": ["search over shapes, conformers and spins, with the learned potential OrbMol-v2, 4 runs (5 to 22 atoms): 13 to 98 s each on 4 vCPUs (AMD EPYC, Intel Xeon).", "ωB97X-D3(BJ) relaxations and vibrations, and single points in four functionals, in PySCF (5 atoms): 7,653 s on 16 vCPUs (AMD EPYC).", "ωB97X-D3(BJ) relaxations and vibrations, and single points in four functionals, in PySCF, 3 runs (11 to 22 atoms): 534 to 5,858 s each on 8 vCPUs (AMD EPYC).", "search for a reaction's path, with the learned potential OrbMol-v2, 2 runs (27 atoms): 1,793 to 2,125 s each on 16 vCPUs (AMD EPYC).", "a saddle search in PySCF, with no result as it passed its time limit: 60,004 s on 32 vCPUs (AMD EPYC).", "a saddle search in PySCF, with no result as it passed its time limit: 60,004 s on 60 vCPUs (AMD EPYC).", "ωB97X-D3(BJ) relaxation of a complex, its vibrations, and single points in four functionals, in PySCF, 2 runs (27 atoms): 11,404 to 12,347 s each on 32 vCPUs (AMD EPYC).", "CCSD(T) in a triple-zeta basis, and MP2 in that and a quadruple-zeta one, in PySCF, 2 runs (5 to 22 atoms): 1,993 to 5,067 s each on 32 vCPUs (AMD EPYC).", "CCSD(T) in PySCF, with no result as it passed its time limit: 24,004 s on 32 vCPUs (AMD EPYC).", "CCSD(T) in a triple-zeta basis, and MP2 in that and a quadruple-zeta one, in PySCF (11 atoms): 11,186 s on 60 vCPUs (Intel Xeon).", "CCSD(T) in a triple-zeta basis, and MP2 in that and a quadruple-zeta one, in PySCF (16 atoms): 2,051 s on 16 vCPUs (AMD EPYC)."]}